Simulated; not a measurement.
{"formula": "Ti2O(PO4)2", "space_group": "C2/m", "property": "effective masses", "method": {"name": "r²SCAN without spin–orbit coupling or phonons, as the bare bands' conductivity masses, averaged over each edge's carriers at 300 K", "program": "The DFT code and BoltzTraP2 26.3.1"}, "notes": ["A carrier's mass is the harmonic mean over directions.", "The distance to the next band is the least at one k-point, among the states within 0.1 eV of the edge.", "Coordinates of k are in the reciprocal axes of the conventional cell.", "The remaining notes are on the crystal's structure and ground state.", "In a wide-gap oxide of Ti, V, Nb, Ta, Mo or W, the gap in r²SCAN is typically 0 to 15% below the measured edge of absorption, by our tests."], "caution": "Some of these results are doubtful; see the notes after them.", "structure": {"cell": {"a": 13.133, "b": 6.316, "c": 9.647, "beta": 131.81}, "sites": [["Ti", "4i", 0.0533, 0, 0.4053], ["Ti", "4i", 0.3163, 0, 0.8604], ["P", "4i", 0.1685, 0, 0.0391], ["P", "4i", 0.4074, 0, 0.6577], ["O", "4i", 0.0249, 0, 0.8448], ["O", "4i", 0.1143, 0, 0.659], ["O", "4i", 0.2616, 0, 0.5887], ["O", "4i", 0.2765, 0, 0.0219], ["O", "4i", 0.4851, 0, 0.8687], ["O", "8j", 0.0665, 0.3049, 0.4051], ["O", "8j", 0.1841, 0.1972, 0.1444]], "relaxed_in": "r²SCAN", "starting_structure": "a guess, made by putting other elements into another crystal's structure, and relaxing or resizing it with learned potentials"}, "values": {"electron_mass_mₑ": 5.0, "electron_masses_by_direction_mₑ": {"along b": 3.4, "normal to the bc plane": 3.6, "along c": 38}, "electron_density_of_states_mass_mₑ": 8.4, "effective_density_of_conduction_states_at_300_K_per_cm3": 6.1e+20, "conduction_bottom_at": "near k = (1, 0.47, −0.5)", "distance_to_the_next_conduction_band_eV": 0.0, "hole_mass_mₑ": 3.1, "hole_masses_by_direction_mₑ": {"along b": 1.4, "at 12° from the normal to the bc plane": 7.0, "at 12° from c": 11}, "hole_density_of_states_mass_mₑ": 5.9, "effective_density_of_valence_states_at_300_K_per_cm3": 3.6e+20, "valence_top_at": "zone-boundary point k = (1, 0, 0)", "distance_to_the_next_valence_band_eV": 0.01}, "ground_state": {"method": "r²SCAN", "program": "dft", "energy_above_hull_meV_per_atom": 0, "magnetic_order": "none"}, "notes_on_the_results": {"notes": ["The conduction band comes within 0.02 eV of its bottom at a point near k = (0.17, 0.53, 0.27) too."], "on_the_method": {"known_error": "We have no test on bands as narrow as its electrons' and holes', whose masses depend strongly on the functional, and whose real carriers often hop as small polarons."}}, "run_times": {"this_property": ["r²SCAN single point with band energies, 6 runs (26 atoms, 36 k-points): from 9 s (bands at 24 k-points) to 44 s (bands at 320 k-points) on 16 vCPUs (AMD EPYC), summing to 2.1 min.", "r²SCAN single point with band energies (26 atoms, 36 k-points, bands at 1 k-point): 11 s on 4 vCPUs (AMD EPYC).", "BoltzTraP2, band interpolation and Boltzmann transport (26 atoms, 11 bands, 596 irreducible k-points): 34 s on 4 vCPUs (AMD EPYC).", "Together these used 37 vCPU-minutes."]}}